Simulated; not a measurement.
{"property": "binding of a point defect to a dislocation", "host": "Zr", "host_structure": "hcp", "dislocation": "prismatic ⟨a⟩ edge dislocation", "burgers_vector": "1/3⟨11-20⟩, 3.18 Å long", "line": "[0001]", "glide_plane": "{1-100}", "defect": "interstitial F", "series": ["Interstitials at the prismatic ⟨a⟩ edge dislocation in Zr, by defect", "Interstitial F at the dislocations of Zr, by dislocation", "Interstitial F at the prismatic ⟨a⟩ edge dislocation in hcp elements, by host"], "definition": "The defect's energy in the perfect crystal less that at its best place found at the core, each over the same cell without it, so that a positive value means attraction. The defect is defined by the atoms added and removed, and may take any shape.", "cell": "A periodic cell of 648 atoms, 10.2 Å long along the line, has two straight dislocations of opposite sign. Each lies 25 Å from the nearest other, and the cell was strained to cancel its mean normal stresses across the line, which leaves shear stresses of up to 0.1 GPa. Like dislocations repeat every 43 Å on a glide plane, which makes a split or spread core narrower than a lone one. One dislocation takes the defect.", "method": "Plane-wave PAW DFT in our DFT code, at 0 K, with no vibrations or spin–orbit coupling. Every run has a cutoff of 330 eV (the middle of its fade, and below the program's default for many elements) and Gaussian smearing of 0.25 eV. PBEsol relaxed the structures, at its own lattice. The values in r²SCAN and RPBE are single points on those, scaled to each one's own volume. Each supercell's energy follows our DFT code's search for lower electronic states, magnetic ones included. The reference is a perfect supercell of 256 atoms with the same length along the line. Forces are under 0.02 eV/Å, with the atoms over 13 Å across the line from the defect held, on a 1×1×2 k-mesh that is shifted by a quarter step. Half-shifted meshes of 2×2×6 and 3×3×6 in the two cells, run from the same moments with no new search, change PBEsol's binding by +0.00 eV, which is added to each method's value. They also decide between places within 0.08 eV.", "search": "At the core the learned potential PET-MAD made 72 relaxations, from unlike hollows and other places and from random leaps. DFT relaxed 4 structures: the lowest of those. The perfect crystal was searched likewise, with 2 in DFT.", "known_errors": "This kind of calculation narrowly missed its check against measurements. r²SCAN gave 9 of 13 bindings within a factor of 1.5 (median error 18%), while H in Al, N in Fe, O in Ta and Ag in Al were 36 to 70% too weak. Differences between like cases had 13 of 16 signs right, but a median error of 53%, where 50% was allowed. That covers only the hosts Al, Fe, Ni, Cu, Ag, Ta and W. In a test with embedded-atom potentials, this cell bound a vacancy 27% more strongly in Mg and 57% more strongly in Zr than a cell over twice as wide. In 5 DFT repeats, a line at least half as long again changed the binding by 0.015 eV (3%) on average. In 11 random cases, a search twice as wide and from another seed changed none by over 0.03 eV (3%). On nine bindings in Al, Cu, Mo and W, eight of them in smaller cells, r²SCAN in VASP differed by 0.012 eV (2%) on average, and by at most 0.035 eV (9%). On 27 in Al, Nb and Ta it differed by 0.029 eV (4%) on average, and most for Fe, whose moments differed too: by 0.12 eV (14%) in Ta, and by 0.23 eV in Nb, where our DFT code found no binding. In 58 tests of r²SCAN, PBEsol and RPBE on small cells, these settings gave forces within 0.5% of those at 600 eV with the default cores.", "binding_energy_eV": {"PBEsol": 0.19, "r²SCAN": 0.15, "RPBE": 0.19}, "agreement": "All find attraction. They span 0.04 eV, or 23% of their mean size.", "by_place": {"about": "PBEsol's binding at each unlike place that it relaxed, on the relaxations' mesh, plus the finer meshes' change of the best place's binding. So the other rows can be 0.1 eV off.", "columns": ["x from the core's middle (Å)", "y", "the clean site's volume (% over the crystal's)", "nearest atoms", "binding (eV)"], "rows": [[-2.2, 3.3, 3.5, "6 Zr at 2.33–2.42 Å", 0.19], [-0.5, 0.0, 1.7, "5 Zr at 2.25–2.38 Å", 0.16], [2.8, 2.4, 4.2, "4 Zr at 2.19–2.36 Å", -0.01]]}, "structures_in_PBEsol": {"about": "Of the main states. Atoms are given in Å from the guest, with z along the line, and at the core y normal to {1-100}. The crystal's nearest neighbours are 3.17 Å apart. An interstitial's clean site is the six nearest atoms of the clean cell. A Löwdin charge depends on its basis, and suits only a comparison of the two places.", "clean_core": {"atoms_unlike_the_crystal's_by_common_neighbour_analysis_in_5.12_ang_of_line": {"other": 16}}, "at_the_core": {"ang_from_the_core's_middle": 4.0, "side": "away from the extra half-plane (stretched)", "clean_site's_Voronoi_volume_percent_over_the_crystal's": 3.5, "nearest_atoms": "6 Zr at 2.33–2.42 Å", "host_atoms_that_moved_over_0.3_bonds": 0, "Lowdin_charge_e": -0.36, "moment_added_to_the_cell_muB": 0.0, "atoms": ["F 0.00 0.00 0.00", "Zr 1.75 -0.74 1.34", "Zr -1.76 -0.76 1.33", "Zr 0.04 -1.91 -1.35", "Zr 0.00 1.99 1.34", "Zr -1.70 1.06 -1.33", "Zr 1.72 1.05 -1.34", "Zr -1.21 -3.55 1.25", "Zr 0.00 3.75 -1.29", "Zr -3.32 -1.77 -1.28", "Zr 3.35 -1.84 -1.27", "Zr -3.31 1.92 1.26", "Zr 3.34 1.91 1.26", "Zr 1.72 -3.53 1.25", "Zr -1.68 -0.71 -3.82", "Zr 0.03 -1.83 3.83", "Zr 1.70 -0.70 -3.82", "Zr 0.00 1.91 -3.83", "Zr -1.64 1.02 3.83", "Zr 1.66 1.01 3.83"]}, "in_the_perfect_crystal": {"nearest_atoms": "6 Zr at 2.33–2.34 Å", "host_atoms_that_moved_over_0.3_bonds": 0, "Lowdin_charge_e": -0.34, "moment_added_to_the_cell_muB": 0.0, "atoms": ["F 0.00 0.00 0.00", "Zr -1.66 -0.96 -1.34", "Zr -1.66 0.96 1.34", "Zr 0.00 1.91 -1.34", "Zr 1.66 0.95 1.34", "Zr 1.66 -0.96 -1.34", "Zr 0.00 -1.92 1.34", "Zr -3.19 1.85 -1.28", "Zr 3.20 1.84 -1.28", "Zr -3.19 -1.85 1.28", "Zr 0.00 3.69 1.28", "Zr 3.20 -1.85 1.28", "Zr 0.00 -3.69 -1.28", "Zr -1.59 -0.92 3.83", "Zr 1.59 0.92 -3.83", "Zr 0.00 -1.84 -3.83", "Zr 0.00 1.84 3.83", "Zr -1.59 0.92 -3.83", "Zr 1.60 -0.92 3.83"]}}, "run_times": ["PBEsol relaxation of the host alone in the dipole's cell, with a search for lower electronic states, in our DFT code (648 atoms): 279 s on one H100.", "a search of a defect's sites and shapes, with the learned potential PET-MAD, 2 runs (256 to 648 atoms): 140 to 223 s each on 16 vCPUs (AMD EPYC).", "PBEsol relaxation of the defect in the dipole's cell, with a search for lower electronic states, in our DFT code, 4 runs (649 atoms): 288 to 313 s each on one H100.", "PBEsol single point of the host alone in the dipole's cell, on a finer mesh, in our DFT code (648 atoms): 116 s on one H100.", "PBEsol single point of the defect in the dipole's cell, on a finer mesh, in our DFT code, 2 runs (649 atoms): 142 to 450 s each on one H100.", "r²SCAN single point of the defect in the dipole's cell, with a search for lower electronic states, in our DFT code (649 atoms): 468 s on one H100.", "r²SCAN single point of the host alone in the dipole's cell, with a search for lower electronic states, in our DFT code (648 atoms): 447 s on one H100.", "RPBE single point of the defect in the dipole's cell, with a search for lower electronic states, in our DFT code (649 atoms): 209 s on one H100.", "RPBE single point of the host alone in the dipole's cell, with a search for lower electronic states, in our DFT code (648 atoms): 210 s on one H100.", "PBEsol relaxation of the host alone in the perfect supercell, with a search for lower electronic states, in our DFT code (256 atoms): 39 s on one H100.", "PBEsol relaxation of the defect in the perfect supercell, with a search for lower electronic states, in our DFT code, 2 runs (257 atoms): 42 to 44 s each on one H100.", "PBEsol single point of the host alone in the perfect supercell, on a finer mesh, in our DFT code (256 atoms): 26 s on one H100.", "PBEsol single point of the defect in the perfect supercell, on a finer mesh, in our DFT code (257 atoms): 32 s on one H100.", "r²SCAN single point of the defect in the perfect supercell, with a search for lower electronic states, in our DFT code (257 atoms): 65 s on one H100.", "r²SCAN single point of the host alone in the perfect supercell, with a search for lower electronic states, in our DFT code (256 atoms): 64 s on one H100.", "RPBE single point of the defect in the perfect supercell, with a search for lower electronic states, in our DFT code (257 atoms): 39 s on one H100.", "RPBE single point of the host alone in the perfect supercell, with a search for lower electronic states, in our DFT code (256 atoms): 40 s on one H100."]}